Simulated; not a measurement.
{"formula": "ScTiNiSi2", "space_group": "C2/m", "property": "orbital make-up of the electronic states", "method": {"name": "r²SCAN, with Löwdin's projections of the states", "program": "our DFT code", "known_error": "In our tests on 61 crystals, our DFT code and VASP agreed within 0.05 eV on a centre and 1 point on a share nine times in ten, but another choice of orbitals often changes a share by 10 to 60% of itself, and typically moves a centre by 0.1 eV, or by 0.3 for an early metal's d and 0.7 for a metal's p."}, "notes": ["Our DFT code projects the states on free atoms' orbitals, made orthogonal by Löwdin's method, and our own script averages over energy, so counts and shares are approximate.", "A shell's centre is the mean energy of the middle 80% of its filled states, over all its element's atoms, and its marks are the means around their 10% and 90% points. Its count includes its share of the bonds, so a formally empty shell has one too.", "Energies are from the Fermi level, and states are counted down to −12 eV, or −17 for Sc 3d, Ti 3d and Si 3p. A shell may have gaps between its marks, so its centre is a mean and needn't be a level. Weight in a distant band can pull a mark far out, and the centre too.", "Densities of states are of both spins, and are converged to about 5%, except beside narrow peaks and in dips. Those at the Fermi level are averaged over about 0.1 eV, so beside a steep edge they take in its tail.", "The rest of the states lies in shells that aren't named, such as most elements' outer s, or in no orbital, as between the atoms. Most metals' empty p shells aren't projected on, so their neighbours' counts and shares take in part of that weight.", "The d shell of Sc is wide enough to take in part of the neighbours' states, so its weight in the filled states and at the Fermi level can be too high."], "values": {"filled_shells": {"Sc 3d": {"electrons_per_atom": 2.0, "centre_eV": -2.33, "lower_mark_eV": -6.7, "upper_mark_eV": -0.3}, "Ti 3d": {"electrons_per_atom": 2.9, "centre_eV": -1.51, "lower_mark_eV": -4.6, "upper_mark_eV": -0.2}, "Ni 3d": {"electrons_per_atom": 8.9, "centre_eV": -2.46, "lower_mark_eV": -3.9, "upper_mark_eV": -1.1}, "Si 3p": {"electrons_per_atom": 3.2, "centre_eV": -3.41, "lower_mark_eV": -6.5, "upper_mark_eV": -1.1}}, "states_at_the_fermi_level_per_eV_per_atom": 0.45, "mean_states_per_eV_per_atom_in_ranges_from_the_fermi_level": {"−1.5 to 0 eV": 0.69, "−0.3 to 0 eV": 0.65, "0 to 0.3 eV": 0.43, "0 to 1.5 eV": 0.51}, "shares_at_the_fermi_level_percent": {"Ti 3d": 39, "Sc 3d": 19, "Ni 3d": 19, "Si 3p": 16, "the rest": 7}, "states_at_the_fermi_level_per_eV_per_atom_of_its_element": {"Sc 3d": 0.44, "Ti 3d": 0.9, "Ni 3d": 0.43, "Si 3p": 0.18}}, "structure": {"cell": {"a": 9.378, "b": 3.916, "c": 9.22, "beta": 118.48}, "sites": [["Sc", "4i", 0.0041, 0, 0.1789], ["Ti", "4i", 0.1781, 0, 0.5968], ["Ni", "4i", 0.2815, 0, 0.1486], ["Si", "4i", 0.3498, 0, 0.9295], ["Si", "4i", 0.4725, 0, 0.6138]], "relaxed_in": "r²SCAN", "starting_structure": "a guess, made by putting other elements into a known structure and scaling its cell"}, "ground_state": {"method": "r²SCAN", "program": "our DFT code", "energy_above_hull_meV_per_atom": 30, "magnetic_order": "none"}, "notes_on_the_results": {"notes": ["Within 1.5 eV of the Fermi level the density of states, per eV and atom and averaged over about 0.1 eV, is highest (0.89) at the lower end of that range. Within 1.5 eV of the Fermi level it is lowest (0.38) at +1.20 eV."]}, "run_times": {"this_property": ["Our DFT code, r²SCAN single point with density of states (10 atoms, 10×10×10 k-mesh, 19×19×19 k-mesh for the density of states): 82 s on 16 vCPUs (AMD EPYC)."]}}